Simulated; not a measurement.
{"series": "Adsorption of ethyl compounds, EtX, on α-cristobalite SiO₂(101) with 4.9 Si–CH₃ per nm²", "what_changes": "the head group X", "about": "These values are gathered from the members' own records, and the series may have further members that aren't given here. A pair of members is compared in the methods that have both. The methods disagree on it if two put it in opposite orders, each by more than any stated margin, and it's otherwise too close to tell if one is within that margin. Signs are counted likewise. A percentage is null where the mean size is within the margin. Agreement between methods doesn't show that they're right.", "quantities": [{"quantity": "adsorption energy, in eV", "methods_and_checks": ["Plane-wave PAW DFT, with one adsorbate in a periodic slab's cell. A learned potential proposed the poses, r²SCAN+rVV10 relaxed the best, and the other functionals took its lowest structure, which they relaxed again on metals and left as it was elsewhere, so another form may be lower in them. Each value is for the lowest structure found in which the adsorbate stays whole, counted from the clean slab and the free adsorbate, and is negative for binding. A member that reacted in every start, or in effect in its lowest structure, is missing. Reactions weren't searched for and no barrier was calculated, so a member with no remark on a lower product may be only metastable too. Members can also differ in their cell, as each one's coverage shows, and unlike surfaces in their slab's thickness and in how fully they're ended."], "members": [{"member": "C2H6", "note": "0.6 per nm²; no bond to the surface; its class is unchecked against measurements", "r²SCAN+rVV10": -0.19, "rev-vdW-DF2": -0.19, "RPBE-D3": -0.25, "HSE06-D3": -0.23, "ωB97M-V": -0.22}, {"member": "EtOH", "note": "0.6 per nm²; hydrogen-bonded; its class is unchecked against measurements", "r²SCAN+rVV10": -0.43, "rev-vdW-DF2": -0.38, "RPBE-D3": -0.41, "HSE06-D3": -0.4, "ωB97M-V": -0.44}, {"member": "EtSH", "note": "0.6 per nm²; no bond to the surface; its class is unchecked against measurements", "r²SCAN+rVV10": -0.33, "rev-vdW-DF2": -0.31, "RPBE-D3": -0.38, "HSE06-D3": -0.39, "ωB97M-V": -0.36}], "agreement": {"margin": 0.05, "all methods": {"on_each_member's_sign": {"agree": 3, "disagree": 0}, "on_each_pair's_order": {"agree": 2, "disagree": 0, "too_close_to_tell": 1}}, "rev-vdW-DF2 against r²SCAN+rVV10": {"on_each_member's_sign": {"agree": 3, "disagree": 0}, "on_each_pair's_order": {"agree": 3, "disagree": 0}, "mean_difference": 0.0233, "mean_absolute_difference_as_percent_of_the_mean_size": 7.4, "mean_absolute_difference_in_changes_between_members_as_percent_of_their_mean_size": 20.8}, "RPBE-D3 against r²SCAN+rVV10": {"on_each_member's_sign": {"agree": 3, "disagree": 0}, "on_each_pair's_order": {"agree": 2, "disagree": 0, "too_close_to_tell": 1}, "mean_difference": -0.03, "mean_absolute_difference_as_percent_of_the_mean_size": 13.7, "mean_absolute_difference_in_changes_between_members_as_percent_of_their_mean_size": 33.3}, "HSE06-D3 against r²SCAN+rVV10": {"on_each_member's_sign": {"agree": 3, "disagree": 0}, "on_each_pair's_order": {"agree": 2, "disagree": 0, "too_close_to_tell": 1}, "mean_difference": -0.0233, "mean_absolute_difference_as_percent_of_the_mean_size": 13.7, "mean_absolute_difference_in_changes_between_members_as_percent_of_their_mean_size": 37.5}, "ωB97M-V against r²SCAN+rVV10": {"on_each_member's_sign": {"agree": 3, "disagree": 0}, "on_each_pair's_order": {"agree": 3, "disagree": 0}, "mean_difference": -0.0233, "mean_absolute_difference_as_percent_of_the_mean_size": 7.4, "mean_absolute_difference_in_changes_between_members_as_percent_of_their_mean_size": 8.3}}}]}